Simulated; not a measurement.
{"title": "Diffusion of Ag through Ti₂AlN, as an interstitial", "series": ["Ag in conducting nitrides, between the sites", "Guests in Ti₂AlN, between the sites"], "method": "Plane-wave PAW DFT in our DFT code, in a neutral periodic cell of the ideal crystal, of fixed size, at 0 K, with no zero-point energy or spin–orbit coupling. The learned potential PET-OMat-S 1.0 proposed starting structures, and gives none of the values. r²SCAN relaxed them with quicker settings: a 2×2×2 k-mesh, a smearing of 0.2 eV, coarser grids, larger cores for a host's late metals, and plane waves that fade out around 390 eV. r²SCAN's energies are single points at those structures, on a 6×6×5 mesh (interpolated from a coarser one) with that cutoff at 510 eV and a search for lower electronic and magnetic states, and are extrapolated from a smearing of 0.1 eV to none. PBEsol, RPBE and optB86b-vdW gave single points on the coarse mesh, with spin only where r²SCAN has moments and with those structures stretched to each one's own lattice, and take r²SCAN's correction for the mesh. HSE06 did likewise at r²SCAN's lattice, for r²SCAN's lowest form and highest saddle alone, though a hybrid on so coarse a mesh is unreliable in a conductor.", "search": "The potential found 18 forms and tried 50 paths between them. r²SCAN then made 21 relaxations, screened the saddles that could matter by single points, and made 14 climbing-image elastic bands, from bent starts. No saddle's vibrations were calculated. The search lets the guest push out a host atom that stays near, but adds no other defect to the ideal crystal. This is diffusion through the perfect lattice, while in a real film grain boundaries are often much faster.", "definitions": "The migration barrier is the highest saddle of the lowest path found on which the guest can travel without end, over the defect's lowest form. The highest saddle over the guest's own element is the solution energy plus the barrier. The guest comes from face-centred cubic Ag. A relaxation volume is by how much the defect would swell the crystal at a fixed shape (which the bulk modulus also assumes), and directions are on the conventional cell's three axes.", "known_errors": "Interstitials' barriers in compounds haven't been checked against measurements. In tests, a final mesh 1.6 times as dense moved 9 barriers by 0.01 eV on average (0.4% of their size, and 0.03 eV at most), and 21 vacancies' formation energies by 0.03 eV on average (1.4% of their size, and 0.13 eV at most). Cells of twice the size moved 14 barriers by 0.09 eV on average (3.0% of their size, and 0.39 eV at most), and 12 vacancies' formation energies by 0.07 eV on average (2.3% of their size, and 0.29 eV at most). VASP in our DFT code's place moved 7 barriers by 0.01 eV on average (0.3% of their size, and 0.02 eV at most), and 4 vacancies' formation energies by 0.01 eV on average (0.3% of their size, and 0.02 eV at most). The search can miss a lower path or form. Of 53 routes that a test searched again, twice as hard and with other potentials, 4 ended with a saddle or a resting form over 0.1 eV lower, and 2 with one that much higher, by up to 23% of the barrier. ", "host": {"name": "Ti₂AlN", "structure": "layered MAX phase", "space_group": "P6_3/mmc (194)", "r²SCAN lattice constants, Å": [2.977, 2.977, 13.621], "r²SCAN bulk modulus, GPa": 167, "supercell": "128 sites, at least 11.91 Å from their images", "formation energy, eV per atom": {"r²SCAN": -1.3, "PBEsol": -1.29, "RPBE": -1.07, "optB86b-vdW": -1.28}, "r²SCAN mean Bader charges, e": {"Ti": 1.36, "Al": -0.84, "N": -1.88}}, "values": {"migration barrier, eV": {"r²SCAN": 0.17, "PBEsol": 0.2, "RPBE": 0.14, "optB86b-vdW": 0.17, "HSE06": 0.14}, "solution energy, eV": {"r²SCAN": 2.53, "PBEsol": 2.39, "RPBE": 2.48, "optB86b-vdW": 2.41}, "highest saddle over the guest's own element, eV": {"r²SCAN": 2.7, "PBEsol": 2.59, "RPBE": 2.62, "optB86b-vdW": 2.57}, "directions": "That barrier is for travel within the (0 0 1) plane or any equivalent.", "migration barrier in all three dimensions (an upper bound), eV": {"r²SCAN": 9.88, "PBEsol": 9.94, "RPBE": 9.12, "optB86b-vdW": 9.58}, "agreement": "r²SCAN, PBEsol, RPBE and optB86b-vdW put the migration barrier from 0.14 to 0.20 eV, a spread of 35% of r²SCAN's value."}, "rates": {"about": "Each is log₁₀ of a rate in s⁻¹, as ν exp(−E/kT) with that functional's energy. ν is 1.2 THz, the frequency in a sine-shaped well of the limiting hop's r²SCAN height, length and mass. That leaves out the entropy and the number of equivalent hops, which can add two or more decades, and an error of 0.1 eV is 0.75 decades at 400 °C. Where the barrier is under a few kT, this law doesn't hold.", "one interstitial's passages over the highest saddle": {"100 °C": {"r²SCAN": 9.8, "PBEsol": 9.4, "RPBE": 10.2, "optB86b-vdW": 9.9}, "400 °C": {"r²SCAN": 10.8, "PBEsol": 10.6, "RPBE": 11.0, "optB86b-vdW": 10.9}, "800 °C": {"r²SCAN": 11.3, "PBEsol": 11.2, "RPBE": 11.4, "optB86b-vdW": 11.3}}}, "the lowest form, in r²SCAN": {"form": "The guest lies off the sites, 1.71 Å from the nearest.", "guest's nearest atoms' distances, Å": {"Al": [2.28, 2.28, 2.29], "Ti": [2.82, 2.82, 2.83, 2.83, 2.83, 2.83]}, "guest's Bader charge, e": -2.67, "guest's Bader volume, Å³": 25.9, "guest's moment, μB": 0.0, "relaxation volume, Å³": 16.2, "atoms around the guest (x y z from it, Å)": "Al -1.95 1.18 0.00; Al 0.05 -2.28 0.00; Al 1.98 1.15 0.00; Ti -1.49 -0.86 -2.24; Ti -1.49 -0.86 2.24; Ti 0.01 1.74 -2.23; Ti 1.51 -0.86 -2.23; Ti 0.01 1.74 2.24; Ti 1.51 -0.86 2.24; N 0.01 0.01 -3.40; N 0.01 0.01 3.40; Al -3.00 -1.73 0.00"}, "the highest saddle, in r²SCAN": {"on a hop in which": "the guest moves 1.2 Å", "guest's nearest atoms' distances, Å": {"Al": [2.27, 2.54, 2.54], "Ti": [2.58, 2.58]}, "guest's moment, μB": 0.0, "relaxation volume, Å³": 15.7, "atoms around the guest (x y z from it, Å)": "Al 1.95 -1.15 0.00; Al -0.97 2.34 0.00; Al -2.52 -0.35 0.00; Ti -0.96 0.55 -2.33; Ti -0.96 0.55 2.33; Al 2.07 2.27 0.00; Al -0.92 -2.93 0.00; Ti 2.09 0.51 -2.22; Ti 2.09 0.51 2.22; Ti 0.60 -2.08 -2.22; Ti 0.60 -2.08 2.22"}, "path": {"about": "Energies here are r²SCAN's with the quicker settings, over form A, which is the lowest with the final ones. These hops can be repeated without end, and each round advances the guest by 2.98 Å along [0 1 0] on average.", "forms": {"A": {"energy, eV": 0.0, "form": "The guest lies off the sites, 1.71 Å from the nearest."}, "B": {"energy, eV": 0.13, "form": "The guest lies off the sites, 0.94 Å from the nearest. Empty or shared site: Al (0.9 Å from the guest). An atom of Al lies off the sites, 2.29 Å from the guest."}}, "hops": [{"from": "A", "to": "B", "in which": "an atom of Al moves 1.31 Å", "top, eV": 0.16}, {"from": "B", "to": "B", "in which": "the guest moves 1.2 Å", "top, eV": 0.16}, {"from": "B", "to": "A", "in which": "an atom of Al moves 1.31 Å", "top, eV": 0.16}]}, "run_times": ["r²SCAN relaxation of the perfect supercell, in our DFT code (128 atoms): 70 s on 16 vCPUs (AMD EPYC).", "r²SCAN single points at the full cutoff, on the fine mesh with a search for lower electronic states, and on the coarse mesh, in our DFT code, 6 runs (128 to 129 atoms): 373 to 1,514 s each on 32 vCPUs (AMD EPYC, Intel Xeon).", "single points in PBEsol, RPBE, optB86b-vdW, in our DFT code, 2 runs (128 to 129 atoms): 147 to 1,811 s each on 8 vCPUs (AMD EPYC).", "relaxations of a reference crystal or molecule in each functional, in our DFT code, 10 runs (1 to 8 atoms): 6 to 39 s each on 8 vCPUs (AMD EPYC, Intel Xeon).", "a search for forms and paths with the learned potential PET-OMat-S 1.0, which only proposes structures (129 atoms): 866 s on 8 vCPUs (AMD EPYC).", "a stretch of the search for the lowest path, which is many r²SCAN relaxations and elastic bands, in our DFT code, 6 runs (129 atoms): 1,407 to 4,297 s each on 16 vCPUs (AMD EPYC, AMD EPYC 9755, Intel Xeon).", "single points in HSE06, in our DFT code (129 atoms): 68 s on one H100."]}